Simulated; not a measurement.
{"series": "Adsorption of HBr on H-ended Ge", "what_changes": "the face", "about": "These values are gathered from the members' own records, and the series may have further members that aren't given here. A pair of members is compared in the methods that have both. The methods disagree on it if two put it in opposite orders, each by more than any stated margin, and it's otherwise too close to tell if one is within that margin. Signs are counted likewise. A percentage is null where the mean size is within the margin. Agreement between methods doesn't show that they're right.", "quantities": [{"quantity": "adsorption energy, in eV", "methods_and_checks": ["Plane-wave PAW DFT, with one adsorbate in a periodic slab's cell. A learned potential proposed the poses, r²SCAN+rVV10 relaxed the best, and the other functionals took its lowest structure, which they relaxed again on metals and left as it was elsewhere, so another form may be lower in them. Each value is for the lowest structure found in which the adsorbate stays whole, counted from the clean slab and the free adsorbate, and is negative for binding. A member that reacted in every start, or in effect in its lowest structure, is missing. Reactions weren't searched for and no barrier was calculated, so a member with no remark on a lower product may be only metastable too. Members can also differ in their cell, as each one's coverage shows, and unlike surfaces in their slab's thickness and in how fully they're ended."], "members": [{"member": "Ge(100)-(2×1), with one H on each dimer atom", "note": "0.8 per nm²; no bond to the surface; its class is unchecked against measurements", "r²SCAN+rVV10": -0.21, "rev-vdW-DF2": -0.19, "RPBE-D3": -0.21, "HSE06-D3": -0.29, "ωB97M-V": -0.23}, {"member": "Ge(110), with one H on each top Ge atom", "note": "0.7 per nm²; no bond to the surface; its class is unchecked against measurements", "r²SCAN+rVV10": -0.16, "rev-vdW-DF2": -0.16, "RPBE-D3": -0.18, "HSE06-D3": -0.22, "ωB97M-V": -0.14}, {"member": "Ge(111), with one H on each top Ge atom", "note": "0.8 per nm²; no bond to the surface; its class is unchecked against measurements", "r²SCAN+rVV10": -0.14, "rev-vdW-DF2": -0.15, "RPBE-D3": -0.17, "HSE06-D3": -0.22, "ωB97M-V": -0.13}], "agreement": {"margin": 0.05, "all methods": {"on_each_member's_sign": {"agree": 3, "disagree": 0}, "on_each_pair's_order": {"agree": 0, "disagree": 0, "too_close_to_tell": 3}}, "rev-vdW-DF2 against r²SCAN+rVV10": {"on_each_member's_sign": {"agree": 3, "disagree": 0}, "on_each_pair's_order": {"agree": 0, "disagree": 0, "too_close_to_tell": 3}, "mean_difference": 0.00333, "mean_absolute_difference_as_percent_of_the_mean_size": 5.9, "mean_absolute_difference_in_changes_between_members_as_percent_of_their_mean_size": null}, "RPBE-D3 against r²SCAN+rVV10": {"on_each_member's_sign": {"agree": 3, "disagree": 0}, "on_each_pair's_order": {"agree": 0, "disagree": 0, "too_close_to_tell": 3}, "mean_difference": -0.0167, "mean_absolute_difference_as_percent_of_the_mean_size": 9.8, "mean_absolute_difference_in_changes_between_members_as_percent_of_their_mean_size": null}, "HSE06-D3 against r²SCAN+rVV10": {"on_each_member's_sign": {"agree": 3, "disagree": 0}, "on_each_pair's_order": {"agree": 1, "disagree": 0, "too_close_to_tell": 2}, "mean_difference": -0.0733, "mean_absolute_difference_as_percent_of_the_mean_size": 43.1, "mean_absolute_difference_in_changes_between_members_as_percent_of_their_mean_size": null}, "ωB97M-V against r²SCAN+rVV10": {"on_each_member's_sign": {"agree": 3, "disagree": 0}, "on_each_pair's_order": {"agree": 1, "disagree": 0, "too_close_to_tell": 2}, "mean_difference": 0.00333, "mean_absolute_difference_as_percent_of_the_mean_size": 9.8, "mean_absolute_difference_in_changes_between_members_as_percent_of_their_mean_size": null}}}]}